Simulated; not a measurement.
{"material": "amorphous Si₆₇Ta₁₇Y₁₀Al₆ oxide", "family": "silicate, aluminate and oxynitride glasses", "design": {"Al": 6, "Mg": 0, "Sr": 0, "La": 0, "Y": 10, "Sc": 0, "Ta": 17, "Ti": 0, "nitrogen": 0}, "nominal_atomic_percent": {"Si": 22.3, "Ta": 5.66, "Y": 3.33, "Al": 2.0, "O": 66.72}, "method": "One small cell of this glass, which a learned potential quenched from the melt. r²SCAN in the DFT code relaxed the atoms without spin, in a cell whose volume the potential had set, and HSE06 was run on the result. A gap lies between a cell's highest filled and lowest empty levels at Γ, so tail and defect states count. The formation energy is from the elements' crystals and O₂ and N₂ molecules, with no correction. The quench is many orders of magnitude faster than any real melt's, and the glass has no hydrogen or pores, so a deposited film may be denser or lighter. This composition may crystallise or unmix when it is really melted.", "check_against_measurements": "None of these values has been checked against measurements.", "atoms_in_the_cell": {"Al": 1, "O": 52, "Si": 18, "Ta": 4, "Y": 3}, "shows_crystalline_order": false, "formation_energy_ev_per_atom": -2.98, "r2scan_gap_ev": 4.344, "hse06_gap_ev": 5.498, "relaxation": {"converged": true, "steps": 9, "energy_change_ev": -0.164, "largest_force_left_ev_per_angstrom": 0.053}, "structure_from_the_learned_potential": {"cubic_cell_side_angstrom": 10.562, "positions_angstrom": {"Al": [[4.606, 4.017, 5.265]], "O": [[3.942, 3.128, 3.68], [0.49, 3.115, 7.156], [10.121, 2.051, 4.361], [8.93, 3.654, 8.847], [8.938, 1.144, 7.392], [7.829, 9.23, 7.441], [7.314, 4.961, 2.626], [5.319, 9.565, 8.209], [1.744, 2.572, 2.197], [4.65, 9.925, 0.17], [10.36, 4.711, 3.148], [2.938, 7.562, 10.119], [6.935, 0.488, 5.791], [8.137, 3.378, 0.744], [2.523, 2.521, 10.292], [1.324, 9.103, 5.104], [2.216, 5.451, 8.615], [9.434, 10.135, 5.466], [9.544, 1.46, 10.284], [6.427, 7.498, 4.128], [6.45, 5.349, 0.118], [9.536, 4.298, 5.526], [9.441, 7.04, 3.791], [9.596, 8.843, 0.211], [0.999, 5.939, 6.172], [7.533, 3.056, 6.102], [5.054, 2.515, 5.984], [4.534, 1.007, 2.292], [6.038, 7.46, 6.747], [5.06, 9.057, 2.553], [6.414, 2.228, 3.83], [3.369, 4.905, 6.004], [1.596, 6.747, 3.626], [2.321, 7.813, 7.471], [5.76, 5.356, 5.193], [10.47, 10.27, 2.718], [4.888, 1.57, 9.244], [0.211, 3.71, 0.251], [2.945, 0.316, 8.786], [2.457, 4.812, 1.133], [8.779, 6.397, 10.463], [6.74, 7.608, 9.269], [1.579, 3.593, 4.659], [6.882, 0.14, 1.464], [3.903, 7.46, 5.141], [5.602, 3.302, 1.538], [3.011, 2.918, 7.763], [6.952, 7.63, 1.401], [2.121, 1.063, 4.304], [0.461, 7.169, 9.343], [4.734, 6.463, 2.399], [0.316, 6.813, 1.453]], "Si": [[10.081, 7.349, 0.074], [2.03, 7.07, 8.908], [3.272, 1.947, 9.001], [6.468, 1.997, 5.469], [2.355, 2.519, 3.669], [5.194, 2.381, 2.768], [10.51, 3.635, 4.389], [0.105, 6.364, 3.042], [5.809, 7.615, 2.571], [4.497, 10.506, 9.233], [8.281, 10.48, 6.53], [5.347, 10.326, 1.577], [5.417, 6.967, 5.349], [1.73, 3.449, 0.795], [6.477, 8.471, 7.941], [7.208, 6.778, 0.016], [6.894, 4.264, 1.26], [9.374, 3.036, 10.339]], "Ta": [[1.951, 4.402, 7.092], [2.033, 7.438, 5.59], [0.365, 0.138, 4.386], [9.177, 2.989, 7.136]], "Y": [[2.835, 6.779, 1.548], [8.975, 0.009, 1.118], [7.99, 5.606, 4.416]]}}, "structure_relaxed_by_dft": {"cubic_cell_side_angstrom": 10.562, "positions_angstrom": {"Al": [[4.555, 4.067, 5.292]], "O": [[3.923, 3.131, 3.685], [0.463, 3.084, 7.144], [10.131, 1.981, 4.256], [8.929, 3.657, 8.861], [8.943, 1.13, 7.375], [7.832, 9.241, 7.429], [7.342, 5.005, 2.632], [5.337, 9.602, 8.196], [1.724, 2.528, 2.174], [4.732, 9.987, 0.157], [10.332, 4.67, 3.14], [2.967, 7.457, 10.082], [6.893, 0.541, 5.83], [8.152, 3.407, 0.771], [2.523, 2.506, 10.267], [1.284, 9.006, 5.123], [2.064, 5.396, 8.609], [9.363, 10.137, 5.393], [9.576, 1.482, 10.323], [6.452, 7.517, 4.121], [6.449, 5.375, 0.128], [9.511, 4.195, 5.488], [9.468, 7.022, 3.769], [9.591, 8.839, 0.293], [0.933, 5.918, 6.183], [7.48, 3.086, 6.198], [5.004, 2.572, 6.02], [4.561, 1.041, 2.288], [6.034, 7.483, 6.735], [5.088, 9.094, 2.544], [6.4, 2.291, 3.885], [3.304, 5.008, 5.975], [1.603, 6.668, 3.633], [2.308, 7.722, 7.445], [5.741, 5.377, 5.202], [0.013, 10.178, 2.756], [4.904, 1.615, 9.2], [0.227, 3.739, 0.258], [2.98, 0.324, 8.785], [2.511, 4.757, 1.128], [8.778, 6.402, 10.476], [6.759, 7.63, 9.264], [1.56, 3.547, 4.647], [6.936, 0.194, 1.509], [3.916, 7.503, 5.116], [5.627, 3.337, 1.569], [2.979, 2.943, 7.744], [6.941, 7.663, 1.38], [2.124, 1.028, 4.299], [0.446, 7.226, 9.354], [4.746, 6.497, 2.41], [0.343, 6.774, 1.442]], "Si": [[10.077, 7.356, 0.103], [1.995, 7.038, 8.908], [3.288, 1.957, 8.969], [6.423, 2.057, 5.521], [2.347, 2.482, 3.649], [5.209, 2.413, 2.789], [10.491, 3.563, 4.342], [0.115, 6.317, 3.023], [5.819, 7.644, 2.564], [4.537, 10.553, 9.226], [8.251, 10.488, 6.496], [5.403, 10.368, 1.585], [5.423, 6.992, 5.323], [1.744, 3.427, 0.776], [6.475, 8.488, 7.935], [7.214, 6.799, 0.016], [6.906, 4.302, 1.271], [9.39, 3.053, 10.362]], "Ta": [[1.894, 4.393, 7.067], [2.047, 7.347, 5.578], [0.401, 0.065, 4.416], [9.157, 2.966, 7.158]], "Y": [[2.845, 6.731, 1.531], [9.027, 0.037, 1.177], [8.023, 5.613, 4.427]]}}, "run_times": ["a learned potential's quench at 7 K/ps in LAMMPS, 4 melts to a run, 4 runs (399 to 400 atoms): 3,633 to 3,840 s each on 4 vCPUs (AMD EPYC).", "a learned potential's quench of 6 small cells in LAMMPS (78 atoms): 225 s on 4 vCPUs (AMD EPYC).", "r²SCAN relaxation, 6 runs (78 to 81 atoms): 35 to 123 s each on 16 vCPUs (Intel Xeon).", "r²SCAN single point, 6 runs (78 to 81 atoms): 11 to 20 s each on 16 vCPUs (AMD EPYC, Intel Xeon).", "HSE06 single point, 6 runs (78 to 81 atoms): 27 to 43 s each on 16 vCPUs (Intel Xeon)."]}